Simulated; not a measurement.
{"property": "nucleation of a metal on a surface: a small cluster, flat against heaped", "metal": "Sn", "atoms": 5, "substrate": "hydroxylated α-Al₂O₃(0001), with 15.3 bridging OH per nm²", "series": ["Sn clusters on hydroxylated α-Al₂O₃(0001), with 15.3 bridging OH per nm², by the number of atoms", "Clusters of 5 atoms on hydroxylated α-Al₂O₃(0001), with 15.3 bridging OH per nm², by the metal", "Clusters of 5 Sn atoms, by the substrate"], "slab": "The slab was cut from the bulk crystal, with 4 Al–O₃–Al layers, of which the lowest is held. Each outer Al was replaced by three H. Its back is bare and relaxed. Its cell has 154 atoms.", "method": "Plane-wave PAW DFT, with a dipole correction, a 2×2 k-mesh and 0.03 eV of Gaussian smearing, from which the energies are extrapolated to none. r²SCAN+rVV10 (cutoff 570 eV) chose the structures. PBEsol (510 eV) and rev-vdW-DF2 (510 eV) relaxed those again wherever they give a value, with no wider search. All are on r²SCAN+rVV10's lattice. In the DFT code each final energy had a search for lower electronic states with collinear spins, which doesn't try every magnetic order. There is no spin–orbit, zero-point or thermal term, and no vibrations were calculated. The free atom is in each method's lowest state, which needn't be the real atom's.", "search": "The learned potentials PET-MAD-S v1.6.0 and PET-OMat-S v1.0.0 (with D3) and a third one relaxed 470 random, grown and altered starts, and any that split or came within 4.3 Å of its periodic image was dropped. r²SCAN+rVV10 at 450 eV on a 1×1 k-mesh shifted off Γ began to relax 19 of their low structures, and went on with 7, of which 3 had the full settings. A potential also chose some of the relaxations' steps, but every structure here ends on DFT's own forces (at most 0.06 eV/Å, or 0.08 in the other relaxed methods).", "definitions": "A cluster is heaped if an atom sits on top of others, or stands over 1.2 Å above one and clearly further from the slab, so an upright one counts. Any other is called flat, and can be tilted, puckered or even three-dimensional. Either may be a saddle. One under which a bond of the slab has parted counts apart, as reacted. Reactions, alloying and defects weren't searched for. But for their difference, the energies are of the lower of flat and heaped, and a positive binding is a gain.", "known_errors": "This method missed our own marks against measurements. In r²SCAN+rVV10, dimers' binding on metals had a median error of 47% (0.09 eV; always guessing the measured median gives 34%), too strong in 6 of 14, with the right sign in 10 of 11 changes over 0.1 eV. Lone atoms' binding, nearly all on metals, had a median error of 26% (0.53 eV; always guessing the measured median gives 15%), too strong in 21 of 26, with the right sign in 48 of 62 changes over 0.1 eV. Whether the flat cluster of six is the lower gave the observed wetting in 50 of 59 pairs, and wrongly said 'wets' in 9 and 'does not wet' in 0, while guessing that metals alone are wetted gets 50. No nitride, silica or passivated face was among these. A search of twice the effort from another seed, on 25 random pairs of this sort, ended over 0.1 eV lower for 8 of 129 structures and as much higher for 1 (by at most 1.2 eV, or 11% of that one's binding against free atoms). It found 6 forms that the first hadn't, and missed 3. With a denser mesh (and a metal one layer thicker) or a wider sheet, the binding per atom of 12 clusters of four against free atoms moved by at most 0.09 eV (2%). Heaped less flat moved by at most 0.11 eV (10% of its mean size), but for one case whose new search missed the lowest heap, by 2.0 eV.", "doubts": ["Some of these results are doubtful; see the notes after them."], "note": "Its flat form's atoms differ in height by 1.2 Å, so that form isn't a level layer.", "energies_eV": {"heaped less flat, for the whole cluster (positive if flat is lower)": {"r²SCAN+rVV10": -0.52, "PBEsol": -0.69, "rev-vdW-DF2": -0.49}, "binding per atom, against lone adatoms": {"r²SCAN+rVV10": 1.33, "PBEsol": 1.62, "rev-vdW-DF2": 1.42}, "binding of the last atom, against a lone adatom": {"r²SCAN+rVV10": 1.55, "PBEsol": 1.92, "rev-vdW-DF2": 1.58}, "binding per atom, against free atoms": {"r²SCAN+rVV10": 2.7, "PBEsol": 2.86, "rev-vdW-DF2": 2.66}, "binding against two clusters, of 3 and 2 atoms": {"r²SCAN+rVV10": 2.74, "PBEsol": 3.05, "rev-vdW-DF2": 2.58}}, "agreement_on_the_sign": {"heaped less flat, for the whole cluster (positive if flat is lower)": "all 3 methods agree", "binding per atom, against lone adatoms": "all 3 methods agree"}, "structures_in_r²SCAN+rVV10": {"surface_cell_ang": [[12.58, 0.0], [-6.29, 10.89]], "flat": {"shape": "three-dimensional", "raised_atoms": 0, "distances_between_neighbours_ang": [2.82, 2.82, 2.92, 2.97, 2.99, 3.04, 3.05], "each_atom's_nearest_in_the_slab_ang": ["O 2.47, H 2.66", "O 2.54, H 2.68, H 2.80, H 2.87", "O 3.20", "O 2.51, H 2.83", "H 2.83"], "heights_over_the_clean_slab's_highest_atom_but_H_ang": [2.45, 2.5, 3.08, 2.48, 3.64], "largest_move_of_a_slab_atom_but_H_ang": 0.16, "bader_charge_e": 0.12, "atoms'_Hirshfeld_moments_muB": [0.0, 0.0, 0.0, 0.0, 0.0], "moment_of_the_cell_muB": 0.0, "highest_filled_and_lowest_empty_level_on_the_mesh_from_the_vacuum_eV": [-4.26, -3.25], "binding_within_the_cluster_lifted_off_and_frozen_eV": 11.22, "binding_of_that_frozen_cluster_to_the_slab_eV": 1.78, "distance_to_its_periodic_image_ang": 7.2, "atoms_from_its_middle_ang": ["Sn -2.57 -1.42 -0.38", "Sn -1.60 1.39 -0.33", "Sn 0.15 -1.04 0.25", "Sn 2.86 -0.58 -0.35", "Sn 1.15 1.65 0.81"], "nearest_slab_atoms_ang": ["O -2.29 -1.36 -2.84", "O 2.99 -0.30 -2.84", "O -1.50 1.28 -2.87", "H -3.21 -1.06 -2.93", "H -2.93 3.04 -1.96", "H -0.72 1.88 -2.94", "H 1.37 1.41 -2.00", "H 3.73 0.34 -2.89", "H -3.92 0.97 -1.95", "H 2.20 -3.02 -1.97", "H -0.82 -3.35 -1.97", "O 0.41 -0.74 -2.93", "H 0.58 -1.69 -2.87", "H -5.38 -2.01 -1.99", "H -0.33 3.98 -1.97"]}, "heaped": {"shape": "three-dimensional", "raised_atoms": 4, "distances_between_neighbours_ang": [2.8, 2.8, 2.8, 2.84, 2.84, 2.85, 3.48, 3.49, 3.51], "each_atom's_nearest_in_the_slab_ang": ["H 3.81", "H 5.56", "H 3.08", "H 3.33", "O 2.23"], "heights_over_the_clean_slab's_highest_atom_but_H_ang": [4.44, 6.12, 3.94, 4.04, 2.22], "largest_move_of_a_slab_atom_but_H_ang": 0.1, "bader_charge_e": -0.01, "atoms'_Hirshfeld_moments_muB": [0.0, 0.0, 0.0, 0.0, 0.0], "moment_of_the_cell_muB": 0.0, "highest_filled_and_lowest_empty_level_on_the_mesh_from_the_vacuum_eV": [-5.21, -2.96], "binding_within_the_cluster_lifted_off_and_frozen_eV": 12.21, "binding_of_that_frozen_cluster_to_the_slab_eV": 1.32, "distance_to_its_periodic_image_ang": 9.5, "atoms_from_its_middle_ang": ["Sn 1.15 -1.64 0.29", "Sn -0.22 0.21 1.97", "Sn -1.99 -0.20 -0.22", "Sn 0.83 1.83 -0.11", "Sn 0.23 -0.20 -1.93"], "nearest_slab_atoms_ang": ["O 0.31 -0.13 -4.16", "H 1.06 0.50 -4.27", "H -1.28 1.73 -3.27", "H -2.25 -0.33 -3.28", "H 2.38 -2.04 -3.30", "H -0.13 -3.08 -3.32", "H 1.42 2.66 -3.29"]}}, "lone_adatom": {"binding_against_the_free_atom_eV": {"r²SCAN+rVV10": 1.37, "PBEsol": 1.24, "rev-vdW-DF2": 1.25}, "in_r²SCAN+rVV10": {"each_atom's_nearest_in_the_slab_ang": ["O 2.28"], "heights_over_the_clean_slab's_highest_atom_but_H_ang": [2.31], "largest_move_of_a_slab_atom_but_H_ang": 0.09, "bader_charge_e": 0.04, "atoms'_Hirshfeld_moments_muB": [1.5], "moment_of_the_cell_muB": 2.0, "highest_filled_and_lowest_empty_level_on_the_mesh_from_the_vacuum_eV": [-3.88, -2.14]}}, "free_atom's_unpaired_electrons": {"r²SCAN+rVV10": 2.0, "PBEsol": 2.0, "rev-vdW-DF2": 2.0, "HSE06+D3(BJ)": 2.0}, "clean_slab_in_r²SCAN+rVV10": {"band_edges_from_the_vacuum_on_a_3x3_mesh_through_Gamma_eV": [-5.57, -0.57]}, "other_runs": "Those of the lone adatom, the clean slab and the other references are in this pair's record of two atoms, and each smaller cluster's in its own.", "notes_on_the_results": {"doubts": ["Under the heaped cluster of 4, a slab atom over 4.5 Å away moved by 1.2 Å, so its energy may include a change of the surface itself.", "Under the flat cluster, a slab atom over 4.5 Å away moved by 1.5 Å, so its energy may include a change of the surface itself.", "The program questioned the state or energy of the free atom in PBEsol (fractionally_occupied_shell) and the free atom in rev-vdW-DF2 (fractionally_occupied_shell)."]}, "run_times": ["relaxations with a learned potential, and not DFT, 4 runs (159 atoms): 4 to 30 s each on one shared H100.", "search for a cluster's structures on the learned potential PET-MAD-S v1.6.0 (159 atoms): 1,013 s on 8 vCPUs (Intel Xeon).", "search for a cluster's structures on the learned potential PET-OMat-S v1.0.0 (159 atoms): 1,793 s on 8 vCPUs (AMD EPYC).", "r²SCAN+rVV10 points of a first look at a cluster (first steps chosen on PET-MAD-S v1.6.0, corrected to them), in the DFT code, 7 runs (159 atoms): 176 to 448 s each on 8 vCPUs (AMD EPYC 9755, Intel Xeon).", "r²SCAN+rVV10 points of a first look at a cluster (first steps chosen on PET-OMat-S v1.0.0, corrected to them), in the DFT code, 6 runs (159 atoms): 182 to 228 s each on 8 vCPUs (AMD EPYC, AMD EPYC 9755, Intel Xeon).", "r²SCAN+rVV10 points of a first look at a cluster, in the DFT code, 6 runs (159 atoms): 121 to 351 s each on 8 vCPUs (AMD EPYC, Intel Xeon).", "r²SCAN+rVV10 points that relax a cluster (first steps chosen on PET-OMat-S v1.0.0, corrected to them), in the DFT code, 3 runs (159 atoms): 157 to 446 s each on 8 vCPUs (AMD EPYC, Intel Xeon).", "r²SCAN+rVV10 points that relax a cluster (first steps chosen on PET-MAD-S v1.6.0, corrected to them), in the DFT code, 3 runs (159 atoms): 131 to 513 s each on 8 vCPUs (AMD EPYC 9755, Intel Xeon).", "r²SCAN+rVV10 points that relax a cluster, in the DFT code (159 atoms): 50 s on 8 vCPUs (AMD EPYC 9755).", "r²SCAN+rVV10 points that relax a cluster, with the search for lower states (first steps chosen on PET-OMat-S v1.0.0, corrected to them), in the DFT code (159 atoms): 2,233 s on 16 vCPUs (Intel Xeon).", "r²SCAN+rVV10 points that relax a cluster, with the search for lower states (first steps chosen on PET-MAD-S v1.6.0, corrected to them), in the DFT code, 2 runs (159 atoms): 644 to 698 s each on 16 vCPUs (Intel Xeon, Intel Xeon 6975P-C).", "PBEsol points that relax a cluster, with the search for lower states (first steps chosen on PET-OMat-S v1.0.0, corrected to them), in the DFT code (159 atoms): 372 s on 16 vCPUs (Intel Xeon).", "rev-vdW-DF2 points that relax a cluster, with the search for lower states (first steps chosen on PET-OMat-S v1.0.0, corrected to them), in the DFT code (159 atoms): 442 s on 16 vCPUs (AMD EPYC 9755).", "r²SCAN+rVV10 single points of a cluster lifted off its slab, with the search for lower states, in the DFT code, 2 runs (5 atoms): 133 to 376 s each on 8 vCPUs (Intel Xeon).", "PBEsol points that relax a cluster, with the search for lower states (first steps chosen on PET-MAD-S v1.6.0, corrected to them), in the DFT code (159 atoms): 249 s on 16 vCPUs (Intel Xeon 6975P-C).", "rev-vdW-DF2 points that relax a cluster, with the search for lower states (first steps chosen on PET-MAD-S v1.6.0, corrected to them), in the DFT code (159 atoms): 150 s on 16 vCPUs (AMD EPYC)."]}